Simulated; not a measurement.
{"title": "Diffusion of Cl through Ti₅Si₃, as an interstitial", "series": ["Cl in silicides, between the sites", "Light impurities in Ti₅Si₃, between the sites"], "method": "Plane-wave PAW DFT in VASP 6.6.1, in a neutral periodic cell of the ideal crystal, of fixed size, with no spin–orbit coupling. The supercells have no spin, though PBEsol tested the guest's main structures for a moment. The learned potentials PET-OMat-S 1.0 and PET-MAD-S 1.6 proposed structures and shaped the optimiser's steps, and give none of the values. r²SCAN relaxed them with quicker settings: a coarse 2×2×2 k-mesh, a smearing of 0.2 eV, a cutoff of 400 eV, and softer PAW datasets, some with fewer semicore shells. Those also gave the guest's force constants, by central differences with the host held still. Its final energies are single points at 500 eV, with the recommended or harder datasets, on a 5×5×4 mesh in the coarse mesh's density (Harris's energy), extrapolated from a smearing of 0.1 eV to none. For those each structure was given any symmetry that it had within 0.1 Å, and stretched to those datasets' lattice, which was relaxed at 800 eV. r²SCAN+rVV10, PBEsol and RPBE gave single points at those structures on the coarse mesh, stretched to each one's own lattice (for r²SCAN+rVV10 only to first order, by the pressure), and take r²SCAN's correction for the mesh and its force constants. Each relaxed its own gases and elements.", "search": "Between them the potentials found 9 forms and tried 41 paths. r²SCAN's runs on those that could matter numbered 13 for single points, 1 for relaxations and 2 for searches for saddles. Each new saddle that converged was followed down to its ends. Twenty random cases were searched again, harder and from another seed but with the same potentials. They gave no path that was over 0.02 eV (1%) lower. The guest may push out a host atom that stays near, but the crystal has no other defect. In a real film, grain boundaries are often much faster than the lattice.", "definitions": "A migration barrier is the highest saddle of the lowest path found on which the guest can travel without end in those directions, over its lowest form. Directions are on the conventional cell's three axes. The diffusivity is a lone interstitial's, from harmonic transition-state theory for each hop found, summed over the crystal's network of them. It counts only the guest's own vibrations, and leaves out the host's, tunnelling, recrossing, expansion, melting and changes of phase. The theory fails where a barrier is under a few kT, and an error of 0.1 eV is 0.75 decades at 400 °C. The activation energy and D₀ are those of the tangent to ln D against 1/kT. The permeability is the interstitials' steady flux times a film's thickness, with 1 bar of each named gas on one side and no guest on the other. It assumes a dilute solution, surfaces in equilibrium with the gases, and that no compound of the guest forms, so under a reactive gas it's only a coefficient, to be scaled down to the guest's real activity. A relaxation volume is the defect's swelling of the crystal at a fixed shape: the rise in the cell's pressure times its volume, over the bulk modulus for an even scaling of the perfect crystal. A free crystal's can differ much where the crystal is anisotropic or its atoms shift under pressure, and a small one even in sign. The strain energy is roughly what the even swelling would release, and hasn't been taken off.", "known_errors": "We found no sound measurement for this sort of guest and host, so these values are unchecked. In tests, a still finer mesh moved barriers by up to 0.04 eV (3%) in eight cases, harder datasets at 600 eV by up to 0.01 eV (1%) in six, and a self-consistent density by as much in five. The fine mesh's own correction can be 0.2 eV (about 10%), so the path that the coarse one chose may not be quite the lowest. The cell's size wasn't tested. Relaxation volumes come from the coarse mesh, and were up to 12% off for five interstitials, and probably about 20% for copper's vacancy, though one doubtful test gave 50%. A hop that seemed to lie well under the highest had only one single point, which can miss its top.", "host": {"name": "Ti₅Si₃", "structure": "Mn₅Si₃ type", "space_group": "P6_3/mcm (193)", "r²SCAN lattice constants, Å": [7.452, 7.452, 5.116], "r²SCAN bulk modulus, under a uniform stretch with no relaxation, GPa": 154, "supercell": "144 sites, about 13 Å or more from their images", "formation energy, eV per atom": {"r²SCAN": -0.81, "r²SCAN+rVV10": -0.82, "PBEsol": -0.83, "RPBE": -0.75}, "r²SCAN mean Bader charges, e": {"Ti": 1.12, "Si": -1.87}}, "traps": "In r²SCAN, the Si vacancy binds this guest by 0.95 eV. Such traps lower the effective diffusivity, but not the steady permeation by interstitials.", "values": {"migration barrier along [0 0 1], eV": {"static": {"r²SCAN": 2.97, "r²SCAN+rVV10": 3.04, "PBEsol": 2.93, "RPBE": 2.62}, "with zero-point energies": {"r²SCAN": 2.97, "r²SCAN+rVV10": 3.03, "PBEsol": 2.92, "RPBE": 2.61}}, "migration barrier in all three dimensions, eV": {"static": {"r²SCAN": 6.64, "r²SCAN+rVV10": 6.72, "PBEsol": 6.43, "RPBE": 6.06}, "with zero-point energies": {"r²SCAN": 6.63, "r²SCAN+rVV10": 6.71, "PBEsol": 6.42, "RPBE": 6.04}}, "agreement": "r²SCAN, r²SCAN+rVV10, PBEsol and RPBE put the lowest static barrier from 2.62 to 3.04 eV, a spread of 14% of r²SCAN's value.", "diffusivity in the fastest direction": {"direction, in r²SCAN at 400 °C": "along [0 0 1]", "log₁₀ D, with D in m²/s": {"100 °C": {"r²SCAN": -46.6, "r²SCAN+rVV10": -47.5, "PBEsol": -46.0, "RPBE": -41.8}, "400 °C": {"r²SCAN": -28.7, "r²SCAN+rVV10": -29.2, "PBEsol": -28.4, "RPBE": -26.1}, "800 °C": {"r²SCAN": -20.4, "r²SCAN+rVV10": -20.7, "PBEsol": -20.2, "RPBE": -18.8}}, "activation energy at 400 °C, eV": {"r²SCAN": 2.97, "r²SCAN+rVV10": 3.04, "PBEsol": 2.93, "RPBE": 2.62}, "log₁₀ D₀ at 400 °C, with D₀ in m²/s": {"r²SCAN": -6.5, "r²SCAN+rVV10": -6.5, "PBEsol": -6.5, "RPBE": -6.5}}, "diffusivity in the slowest direction": {"direction, in r²SCAN at 400 °C": "within the (0 0 1) plane", "log₁₀ D, with D in m²/s": {"100 °C": {"r²SCAN": -94.7, "r²SCAN+rVV10": -95.7, "PBEsol": -91.8, "RPBE": -86.8}, "400 °C": {"r²SCAN": -54.7, "r²SCAN+rVV10": -55.3, "PBEsol": -53.1, "RPBE": -50.3}, "800 °C": {"r²SCAN": -36.2, "r²SCAN+rVV10": -36.5, "PBEsol": -35.2, "RPBE": -33.4}}, "activation energy at 400 °C, eV": {"r²SCAN": 6.64, "r²SCAN+rVV10": 6.72, "PBEsol": 6.43, "RPBE": 6.05}, "log₁₀ D₀ at 400 °C, with D₀ in m²/s": {"r²SCAN": -5.0, "r²SCAN+rVV10": -5.0, "PBEsol": -5.0, "RPBE": -5.0}}, "log₁₀ of the permeability in the fastest direction, in atoms m⁻¹ s⁻¹": {"under Cl₂": {"100 °C": {"r²SCAN": -0.3, "r²SCAN+rVV10": 1.9, "PBEsol": 3.5, "RPBE": -5.1}, "400 °C": {"r²SCAN": 7.3, "r²SCAN+rVV10": 8.5, "PBEsol": 9.4, "RPBE": 4.6}, "800 °C": {"r²SCAN": 10.8, "r²SCAN+rVV10": 11.6, "PBEsol": 12.2, "RPBE": 9.2}}, "under HCl and H₂": {"100 °C": {"r²SCAN": -13.6, "r²SCAN+rVV10": -11.4, "PBEsol": -9.3, "RPBE": -17.5}, "400 °C": {"r²SCAN": -0.3, "r²SCAN+rVV10": 1.0, "PBEsol": 2.1, "RPBE": -2.5}, "800 °C": {"r²SCAN": 6.0, "r²SCAN+rVV10": 6.7, "PBEsol": 7.5, "RPBE": 4.6}}}}, "the lowest form, in r²SCAN": {"form": "The guest lies 2.26 Å from the nearest site, which is one of Ti.", "guest's nearest atoms' distances, Å": {"Ti": [2.39, 2.39, 2.39, 2.39, 2.39, 2.39]}, "guest's Bader charge, e": -1.09, "guest's Bader volume, Å³": 16.7, "quanta of the guest's vibrations, meV": [36, 38, 38], "relaxation volume, Å³": 9.9, "strain energy of the fixed cell, eV": 0.02, "atoms around the guest (x y z from it, Å)": "Ti 0.98 1.70 -1.36; Ti -1.96 0.00 -1.36; Ti 0.98 -1.70 -1.36; Ti -0.98 1.70 1.36; Ti 1.96 0.00 1.36; Ti -0.98 -1.70 1.36; Si -1.49 2.57 -1.33; Si 2.97 0.00 -1.33; Si -1.49 -2.57 -1.33; Si 1.49 2.57 1.33; Si -2.97 0.00 1.33; Si 1.49 -2.57 1.33"}, "the highest saddle for travel along [0 0 1], in r²SCAN": {"on a hop in which": "the guest moves 2.56 Å", "form": "The guest lies 1.86 Å from the nearest site, which is one of Ti.", "guest's nearest atoms' distances, Å": {"Ti": [2.23, 2.23, 2.23]}, "guest's Bader charge, e": -0.98, "guest's Bader volume, Å³": 18.3, "quanta of the guest's vibrations across the path, meV": [49, 49], "relaxation volume, Å³": 18.1, "strain energy of the fixed cell, eV": 0.07, "atoms around the guest (x y z from it, Å)": "Ti 1.12 1.93 0.00; Ti -2.23 0.00 0.00; Ti 1.12 -1.93 0.00; Si -1.51 2.61 0.00; Si 3.02 0.00 0.00; Si -1.51 -2.61 0.00; Ti -0.95 1.64 -2.59; Ti 1.90 0.00 -2.59; Ti -0.95 -1.64 -2.59; Ti -0.95 1.64 2.59; Ti 1.90 0.00 2.59; Ti -0.95 -1.64 2.59"}, "the highest saddle for travel in all three dimensions, in r²SCAN": {"on a hop in which": "the guest moves 3.68 Å and an atom of Si moves 3.22 Å", "form": "The guest lies 0.89 Å from the nearest site, which is one of Si. Site with no atom of its own within 0.7 Å: Si (0.9 Å from the guest). An atom of Si (2.4 Å from the guest) lies off the sites, or shares one.", "guest's nearest atoms' distances, Å": {"Ti": [2.26, 2.38, 2.38, 2.58, 2.58, 2.88], "Si": [2.39, 2.66]}, "guest's Bader charge, e": -1.06, "guest's Bader volume, Å³": 15.9, "quanta of the guest's vibrations, meV": [28, 34, 42], "relaxation volume, Å³": 20.4, "strain energy of the fixed cell, eV": 0.09, "atoms around the guest (x y z from it, Å)": "Ti 1.12 -1.94 0.32; Ti 1.87 1.10 -0.99; Ti -1.88 -1.07 -0.99; Si -1.07 1.85 1.09; Ti 1.71 1.08 1.60; Ti -1.80 -0.94 1.60; Si 0.42 -0.72 -2.52; Ti -0.95 1.65 -2.16; Si 0.41 -0.70 3.01; Si 3.33 -0.66 0.35; Si -1.09 -3.21 0.35"}, "path": {"about": "These hops can be repeated without end, with any steps between forms that differ by under 0.35 Å, which are taken to have no barrier and aren't listed. Energies here are r²SCAN's with the quicker settings, which can be 0.1 eV or more off, over form A, which is the lowest. A form with no energy wasn't fully relaxed in DFT, and its shape may be a learned potential's.", "forms": {"A": {"energy, eV": 0.0, "form": "The guest lies 2.26 Å from the nearest site, which is one of Ti.", "guest's nearest atoms' distances, Å": {"Ti": [2.39, 2.39, 2.39, 2.39, 2.39, 2.39]}}}, "hops": [{"from": "A", "to": "A", "in which": "the guest moves 2.56 Å", "top, eV": 2.91}]}, "notes_on_the_results": {"doubts": ["At a limiting saddle it's mostly the host's atoms that move, so its prefactor assumes a quantum of 20 meV for them."]}, "run_times": ["a perfect crystal, relaxed in r²SCAN in VASP, 4 runs (2 to 16 atoms): 74 to 978 s each on 32 vCPUs (AMD EPYC, Intel Xeon).", "a perfect crystal, relaxed in PBEsol in VASP, 3 runs (2 to 16 atoms): 35 to 605 s each on 32 vCPUs (AMD EPYC).", "a perfect crystal, relaxed in RPBE in VASP, 3 runs (2 to 16 atoms): 33 to 702 s each on 32 vCPUs (AMD EPYC, Intel Xeon).", "a perfect crystal, relaxed in r²SCAN+rVV10 in VASP, 3 runs (2 to 16 atoms): 77 to 1,237 s each on 32 vCPUs (AMD EPYC).", "a reference gas, relaxed in r²SCAN in VASP, with its vibrations, 3 runs (2 atoms): 197 to 272 s each on 16 vCPUs (AMD EPYC).", "a reference gas, relaxed in PBEsol in VASP, with its vibrations, 3 runs (2 atoms): 118 to 195 s each on 16 vCPUs (AMD EPYC).", "a reference gas, relaxed in RPBE in VASP, with its vibrations, 3 runs (2 atoms): 90 to 118 s each on 16 vCPUs (AMD EPYC).", "a reference gas, relaxed in r²SCAN+rVV10 in VASP, with its vibrations, 3 runs (2 atoms): 550 to 918 s each on 16 vCPUs (AMD EPYC).", "single points in r²SCAN and r²SCAN+rVV10 in VASP, with Bader charges by critic2, and r²SCAN's levels on the fine mesh, 4 runs (144 to 145 atoms): 4,488 to 10,723 s each on 32 vCPUs (AMD EPYC).", "a PBEsol single point in VASP, on the coarse mesh, 4 runs (144 to 145 atoms): 1,295 to 2,241 s each on 16 vCPUs (AMD EPYC).", "a RPBE single point in VASP, on the coarse mesh, 4 runs (144 to 145 atoms): 1,594 to 2,182 s each on 16 vCPUs (AMD EPYC, Intel Xeon).", "a search for forms and paths with the learned potential PET-OMat-S 1.0, which only proposes structures (145 atoms): 1,232 s on 8 vCPUs (Intel Xeon).", "a search for forms and paths with the learned potential PET-MAD-S 1.6, which only proposes structures (145 atoms): 1,557 s on 8 vCPUs (AMD EPYC).", "the choice of the next runs, with any further paths from the learned potential PET-OMat-S 1.0, 5 runs: 1 to 24 s each on 4 vCPUs (AMD EPYC).", "a r²SCAN single point in VASP, to screen a proposed structure, 13 runs (145 atoms): 1,208 to 2,352 s each on 16 vCPUs (AMD EPYC, Intel Xeon).", "a r²SCAN relaxation in VASP, with the guest's force constants (145 atoms): 4,890 s on 32 vCPUs (AMD EPYC).", "a r²SCAN search for a saddle in VASP, with the guest's force constants and a descent to its ends, 2 runs (145 atoms): 5,790 to 22,381 s each on 32 vCPUs (AMD EPYC, Intel Xeon).", "PBEsol single points in VASP, with and without spin, 2 runs (145 atoms): 2,833 to 3,069 s each on 16 vCPUs (AMD EPYC)."]}